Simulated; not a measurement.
{"material": "R-3m RbSmSe₂(0001) on P6₃/mmc BN(0001)", "family": "junctions of semiconductors and insulators", "design": {"substrate": "BN", "film": "RbSmSe2", "fit": 1}, "method": "One abrupt interface between two stoichiometric slabs in vacuum, at 0 K, with the film strained to the substrate. Indices are on the axes of each space group's standard setting. Each crystal was relaxed beforehand in r²SCAN+rVV10 in VASP. The learned potential PET-MAD ranked its faces and endings, and with D3 chose the arrangement, and but for magnetic metals and some other magnets set the film's thinning and inner displacements and each slab's far face, which DFT holds as they are. r²SCAN+rVV10 in our DFT code (PAW, 480 eV, dipole correction) relaxed up to 6 Å on each side of the interface, and the same atoms of each slab alone, for up to three pairs of endings. The values are those of the pair with the highest work of separation less the cost of its two cuts, which is the potential's less what the bare slabs gain in DFT. Band edges are those of the unstrained bulk crystals in HSE06, plus any spin–orbit shift from r²SCAN in VASP, lined up by the atoms' potentials in each slab's middle, and followed to the interface along any field there.", "check_against_measurements": {"summary": "The valence offsets were compared with published measurements on 103 pairs, whatever face was measured, and the conduction offsets on 40, many of them derived from measured gaps. They were 0.91 and 0.93 eV off (root mean square). Half of the valence offsets were within 0.38 eV, but 19 missed by over 1 eV, and the worst by 3.9 eV. Sorted afterwards, those with a face that is said to be made neutral by a partly filled plane, or with a warning of a field, did no better than predicting no change, and those with a gap of over 6 eV were about 1.2 eV off. The work and the dipole are unchecked. About a fifth of the library was added after this comparison: most of its magnets, ordered alloys and semimetals, every crystal of over 24 atoms, and those with Pr, Nd or a noble gas.", "properties": {"valence offset": {"bar": "missed, with a mean error in a change of 0.92 eV, against a bar of 0.35 and 1.76 for predicting no change", "least_change_taken_as_resolved": "0.95 eV"}, "conduction offset": {"bar": "missed, with a mean error in a change of 0.70 eV, against a bar of 0.35 and 1.42 for predicting no change", "least_change_taken_as_resolved": "0.95 eV"}}}, "known_limit": "Where our DFT code holds a lanthanide's 4f shell in the core, it uses pslibrary's PAW files with an added f projector. That projector was set by agreement with VASP, so a repeat in VASP isn't wholly independent.", "warnings": ["The 4f electrons of Sm are held in the core, as for a trivalent atom, by pslibrary's PAW files with an added f projector that was set by agreement with VASP.", "Nothing tests how far the two crystals would react in time, or whether this interface could be grown. Other faces, endings or oxygen contents can give very different values."], "caution": "Some of these results are doubtful; see the notes after them.", "substrate": {"formula": "BN", "space_group": "P6_3/mmc", "lattice_lengths_A": [2.502, 2.502, 6.471], "face": "(0001)", "cells_in_the_ending": 1, "outer_planes_before_relaxing": "BN, BN at 3.2 Å", "on_the_relaxed_bare_face": "each element's outermost atom lies at a depth of 0.0 Å for B and 0.0 Å for N", "hse06_gap_eV": 5.52, "r2scan_rvv10_gap_without_spin_orbit_coupling_eV": 4.72, "spin_orbit_coupling_included": false, "bare_ionisation_energy_eV": 6.58, "bare_electron_affinity_eV": 1.07}, "film": {"formula": "RbSmSe2", "space_group": "R-3m", "lattice_lengths_A": [4.289, 4.289, 23.726], "face": "(0001)", "cells_in_the_ending": 2, "outer_planes_before_relaxing": "Rb, Se₂ at 2.4 Å", "on_the_relaxed_bare_face": "each element's outermost atom lies at a depth of 0.0 Å for Rb, 2.0 Å for Se and 3.6 Å for Sm", "note": "The lattice lengths are the unstrained crystal's, and the bare levels the strained film's.", "hse06_gap_eV": 2.51, "r2scan_rvv10_gap_without_spin_orbit_coupling_eV": 2.19, "spin_orbit_coupling_included": true, "bare_ionisation_energy_eV": 2.14, "bare_electron_affinity_eV": -0.37}, "fit": "2 cells of RbSmSe₂(0001) on 6 of BN(0001), with [11-20] along [1-100], in 32.5 Å² and 96 atoms; the film is strained by +1.1% and +1.1% in the plane and −0.6% along its normal", "values": {"valence_offset_eV": 4.38, "conduction_offset_eV": 1.38, "work_of_separation_J_per_m2": 0.18, "shortest_distance_across_A": 3.32, "interface_dipole_eV": -0.06, "alignment": "staggered (type II), with the lower conduction edge in BN and the higher valence edge in RbSmSe₂"}, "standard_errors": {}, "definitions": {"valence_offset_eV": "The film's valence edge less the substrate's.", "conduction_offset_eV": "The film's conduction edge less the substrate's.", "work_of_separation_J_per_m2": "The energy to part the interface into two relaxed slabs, with the film still strained.", "shortest_distance_across_A": "The shortest distance between an atom of the substrate and one of the film.", "interface_dipole_eV": "How far joining raises the film's levels against the substrate's, from where a common vacuum level puts them."}, "search": ["the learned potential PET-MAD, with D3's dispersion, relaxed 32 placings, and has a work of separation of 0.27 J/m² for this one", "BN ends, before relaxing and in one cell of its face, in BN, BN at 3.2 Å", "RbSmSe₂(0001) is made neutral by a partly filled outer plane, and ends, before relaxing and in 2 cells of its face, in Rb, Se₂ at 2.4 Å", "the potential has no spin, and was given Y in place of Sm"], "other_endings": [], "bonding": "shortest distance across 3.32 Å (Rb–N, the film's atom first); contacts within 1.17 times their covalent radii and 0.7 Å of both atoms' shortest: Rb–N 3.1 per nm² at 3.32 Å, Rb–B 6.1 per nm² at 3.46–3.47 Å", "structure": {"cell_A": [[0.0, 4.334, 0.0], [-7.507, 0.0, 0.0], [0.0, 0.0, 56.0]], "symbols": "B N B N B N B N B N B N B N B N B N B N B N B N B N B N B N B N B N B N B N B N B N B N B N B N B N B N B N B N B N B N B N B N B N B N B N B N Rb Se Se Sm Sm Se Se Rb Rb Se Se Sm Sm Se Se Rb Rb Se Se Sm Sm Se Se Rb", "substrate_atoms": 72, "positions_from_the_learned_potential_A": [[-4.99, 1.44, 6.72], [-3.74, 0.72, 6.72], [-3.76, 0.71, 10.04], [-5.01, 1.44, 10.04], [-5.0, 1.44, 13.41], [-3.75, 0.72, 13.41], [-3.75, 0.72, 16.65], [-5.0, 1.44, 16.65], [-5.0, 1.45, 20.0], [-3.75, 0.73, 20.01], [-3.76, 0.73, 23.3], [-5.01, 1.45, 23.31], [-6.24, 3.61, 6.72], [-4.99, 2.89, 6.72], [-5.01, 2.88, 10.04], [-6.27, 3.6, 10.04], [-6.26, 3.61, 13.41], [-5.0, 2.89, 13.41], [-5.0, 2.89, 16.65], [-6.26, 3.61, 16.65], [-6.26, 3.62, 20.0], [-5.0, 2.9, 20.01], [-5.01, 2.9, 23.3], [-6.26, 3.62, 23.32], [-2.49, 1.44, 6.72], [-1.23, 0.72, 6.72], [-1.26, 0.71, 10.04], [-2.51, 1.44, 10.04], [-2.5, 1.44, 13.41], [-1.25, 0.72, 13.41], [-1.25, 0.72, 16.65], [-2.5, 1.44, 16.65], [-2.5, 1.45, 20.01], [-1.25, 0.73, 20.01], [-1.26, 0.73, 23.34], [-2.51, 1.45, 23.33], [-3.74, 3.61, 6.72], [-2.49, 2.89, 6.72], [-2.51, 2.88, 10.04], [-3.76, 3.6, 10.04], [-3.75, 3.61, 13.41], [-2.5, 2.89, 13.41], [-2.5, 2.89, 16.65], [-3.75, 3.61, 16.65], [-3.75, 3.62, 20.01], [-2.5, 2.9, 20.01], [-2.51, 2.89, 23.33], [-3.76, 3.62, 23.32], [-7.49, 1.44, 6.72], [-6.24, 0.72, 6.72], [-6.27, 0.71, 10.04], [-0.01, 1.44, 10.04], [0.0, 1.44, 13.41], [-6.26, 0.72, 13.41], [-6.26, 0.72, 16.65], [0.0, 1.44, 16.65], [-7.51, 1.45, 20.0], [-6.25, 0.73, 20.01], [-6.27, 0.73, 23.3], [-0.01, 1.45, 23.33], [-1.23, 3.61, 6.72], [-7.49, 2.89, 6.72], [-0.01, 2.88, 10.04], [-1.26, 3.6, 10.04], [-1.25, 3.61, 13.41], [0.0, 2.89, 13.41], [0.0, 2.89, 16.65], [-1.25, 3.61, 16.65], [-1.25, 3.62, 20.01], [-7.51, 2.9, 20.01], [-0.01, 2.89, 23.33], [-1.26, 3.62, 23.34], [-4.94, 0.69, 49.28], [-2.45, 0.69, 47.2], [-6.21, 2.86, 47.22], [-7.49, 0.69, 45.73], [-3.68, 2.86, 45.69], [-4.96, 0.69, 44.19], [-1.21, 2.86, 44.19], [-6.21, 2.86, 41.84], [-2.46, 0.69, 41.84], [-3.71, 2.86, 39.48], [-7.46, 0.69, 39.48], [-1.21, 2.86, 37.91], [-4.96, 0.69, 37.91], [-6.21, 2.86, 36.33], [-2.46, 0.69, 36.33], [-7.46, 0.69, 33.98], [-3.71, 2.86, 33.98], [-4.94, 0.69, 31.7], [-1.23, 2.86, 31.69], [-2.43, 0.69, 30.1], [-6.24, 2.86, 30.17], [-7.45, 0.7, 28.7], [-3.73, 2.86, 28.65], [-5.01, 0.7, 26.53]], "relaxed_positions_A": [[-4.99, 1.44, 6.72], [-3.74, 0.72, 6.72], [-3.76, 0.71, 10.04], [-5.01, 1.44, 10.04], [-5.0, 1.44, 13.41], [-3.75, 0.72, 13.41], [-3.75, 0.72, 16.65], [-5.0, 1.44, 16.65], [-5.0, 1.45, 19.98], [-3.75, 0.73, 19.98], [-3.75, 0.73, 23.29], [-5.01, 1.45, 23.3], [-6.24, 3.61, 6.72], [-4.99, 2.89, 6.72], [-5.01, 2.88, 10.04], [-6.27, 3.6, 10.04], [-6.26, 3.61, 13.41], [-5.0, 2.89, 13.41], [-5.0, 2.89, 16.65], [-6.26, 3.61, 16.65], [-6.26, 3.62, 19.98], [-5.0, 2.9, 19.98], [-5.01, 2.9, 23.3], [-6.26, 3.62, 23.31], [-2.49, 1.44, 6.72], [-1.23, 0.72, 6.72], [-1.26, 0.71, 10.04], [-2.51, 1.44, 10.04], [-2.5, 1.44, 13.41], [-1.25, 0.72, 13.41], [-1.25, 0.72, 16.65], [-2.5, 1.44, 16.65], [-2.5, 1.45, 19.98], [-1.25, 0.73, 19.98], [-1.26, 0.73, 23.32], [-2.51, 1.45, 23.31], [-3.74, 3.61, 6.72], [-2.49, 2.89, 6.72], [-2.51, 2.88, 10.04], [-3.76, 3.6, 10.04], [-3.75, 3.61, 13.41], [-2.5, 2.89, 13.41], [-2.5, 2.89, 16.65], [-3.75, 3.61, 16.65], [-3.75, 3.62, 19.98], [-2.5, 2.9, 19.98], [-2.5, 2.9, 23.31], [-3.76, 3.62, 23.31], [-7.49, 1.44, 6.72], [-6.24, 0.72, 6.72], [-6.27, 0.71, 10.04], [-0.01, 1.44, 10.04], [0.0, 1.44, 13.41], [-6.26, 0.72, 13.41], [-6.26, 0.72, 16.65], [0.0, 1.44, 16.65], [-7.51, 1.45, 19.98], [-6.26, 0.73, 19.98], [-6.26, 0.73, 23.29], [-0.0, 1.45, 23.31], [-1.23, 3.61, 6.72], [-7.49, 2.89, 6.72], [-0.01, 2.88, 10.04], [-1.26, 3.6, 10.04], [-1.25, 3.61, 13.41], [0.0, 2.89, 13.41], [0.0, 2.89, 16.65], [-1.25, 3.61, 16.65], [-1.25, 3.62, 19.98], [-7.51, 2.9, 19.98], [-0.01, 2.9, 23.32], [-1.26, 3.62, 23.31], [-4.95, 0.68, 49.31], [-2.46, 0.69, 47.23], [-6.22, 2.85, 47.25], [-7.5, 0.69, 45.76], [-3.69, 2.85, 45.72], [-4.97, 0.69, 44.22], [-1.22, 2.86, 44.22], [-6.22, 2.86, 41.87], [-2.47, 0.69, 41.87], [-3.72, 2.85, 39.51], [-7.47, 0.69, 39.51], [-1.21, 2.86, 37.94], [-4.97, 0.69, 37.94], [-6.22, 2.86, 36.36], [-2.47, 0.69, 36.36], [-7.47, 0.69, 34.01], [-3.72, 2.86, 34.01], [-4.95, 0.69, 31.65], [-1.23, 2.86, 31.66], [-2.44, 0.69, 30.07], [-6.25, 2.85, 30.1], [-7.48, 0.69, 28.53], [-3.71, 2.85, 28.51], [-4.99, 0.68, 26.52]], "largest_force_eV_per_A": 0.026}, "notes_on_the_results": {"warnings": ["RbSmSe₂'s bare levels, and so the dipole, are those of its partly filled plane, and may be far from a real surface's. So may the line-up, where the crystals hardly bond."]}, "run_times": ["structure search with the learned potential PET-MAD and D3 (96 atoms): 367 s on 16 vCPUs (AMD EPYC).", "r²SCAN+rVV10 potentials and edges of a bulk crystal in our DFT code, 2 runs (4 atoms): 3 to 5 s each on 16 vCPUs (AMD EPYC).", "HSE06 band edges of a bulk crystal in our DFT code (4 atoms): 4 s on 16 vCPUs (AMD EPYC).", "HSE06 band edges of a bulk crystal in our DFT code (4 atoms): 21 s on 16 vCPUs (AMD EPYC).", "r²SCAN+rVV10 relaxation of a slab in our DFT code, 3 runs (24 to 96 atoms): 18 to 214 s each on 16 vCPUs (AMD EPYC, Intel Xeon).", "r²SCAN+rVV10 single point of a slab in our DFT code, 3 runs (24 to 96 atoms): 26 to 107 s each on 16 vCPUs (AMD EPYC, Intel Xeon)."]}